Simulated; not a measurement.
{"series": "Ordered monolayers: R–SH → RS* + H*; bare RuO₂(110); 5.10 molecules per nm²", "what_changes": "the tail", "about": "These values are gathered from the members' own records, and the series may have further members that aren't given here. A pair of members is compared in the methods that have both. The methods disagree on it if two put it in opposite orders, each by more than any stated margin, and it's otherwise too close to tell if one is within that margin. Signs are counted likewise. A percentage is null where the mean size is within the margin. Agreement between methods doesn't show that they're right.", "quantities": [{"quantity": "the energy of the equation, per molecule, in eV", "methods_and_checks": ["Plane-wave PAW DFT in VASP 6.6.1, at 0 K with no vibrations. rev-vdW-DF2 relaxed the structures, and r²SCAN+rVV10, optB88-vdW and BEEF-vdW are single points on those. These calculations missed our marks against measured monolayers, as their changes of work function are off by 69 to 87%, mostly too negative, and their energies are unchecked. A second, harder search of 55 random layers found a packing over 0.1 eV lower for 3 of them, by up to 0.3 eV (16%). It moved their changes of work function, which depend strongly on the packing, by about 0.14 eV (12%) on average, and by up to 1.6 eV."], "members": [{"member": "R = butyl", "note": "A run with spin in rev-vdW-DF2, on the relaxations' k-points, kept 1.1 μB a cell, which the values leave out.", "rev-vdW-DF2": -2.11, "r²SCAN+rVV10": -2.3, "optB88-vdW": -2.26, "BEEF-vdW": -1.59}, {"member": "R = phenyl", "note": "A run with spin in rev-vdW-DF2, on the relaxations' k-points, kept 1.0 μB a cell, which the values leave out.", "rev-vdW-DF2": -1.95, "r²SCAN+rVV10": -2.18, "optB88-vdW": -2.12, "BEEF-vdW": -1.27}, {"member": "R = octyl", "note": "Another packing fell 0.05 eV a molecule lower in rev-vdW-DF2, as a new S–S bond formed, so this layer may not last. A run with spin in rev-vdW-DF2, on the relaxations' k-points, kept 1.1 μB a cell, which the values leave out.", "rev-vdW-DF2": -2.39, "r²SCAN+rVV10": -2.56, "optB88-vdW": -2.67, "BEEF-vdW": -1.89}, {"member": "R = dodecyl", "note": "Another packing fell 0.08 eV a molecule lower in rev-vdW-DF2, as a new S–S bond formed, so this layer may not last. A run with spin in rev-vdW-DF2, on the relaxations' k-points, kept 1.1 μB a cell, which the values leave out.", "rev-vdW-DF2": -2.7, "r²SCAN+rVV10": -2.86, "optB88-vdW": -3.12, "BEEF-vdW": -2.17}, {"member": "R = octadecyl", "note": "A run with spin in rev-vdW-DF2, on the relaxations' k-points, kept 1.1 μB a cell, which the values leave out.", "rev-vdW-DF2": -3.2, "r²SCAN+rVV10": -3.34, "optB88-vdW": -3.84, "BEEF-vdW": -2.56}], "agreement": {"margin": 0.1, "all methods": {"on_each_member's_sign": {"agree": 5, "disagree": 0}, "on_each_pair's_order": {"agree": 10, "disagree": 0}}, "r²SCAN+rVV10 against rev-vdW-DF2": {"on_each_member's_sign": {"agree": 5, "disagree": 0}, "on_each_pair's_order": {"agree": 10, "disagree": 0}, "mean_difference": -0.178, "mean_absolute_difference_as_percent_of_the_mean_size": 7.2, "mean_absolute_difference_in_changes_between_members_as_percent_of_their_mean_size": 6.8}, "optB88-vdW against rev-vdW-DF2": {"on_each_member's_sign": {"agree": 5, "disagree": 0}, "on_each_pair's_order": {"agree": 10, "disagree": 0}, "mean_difference": -0.332, "mean_absolute_difference_as_percent_of_the_mean_size": 13.4, "mean_absolute_difference_in_changes_between_members_as_percent_of_their_mean_size": 39.8}, "BEEF-vdW against rev-vdW-DF2": {"on_each_member's_sign": {"agree": 5, "disagree": 0}, "on_each_pair's_order": {"agree": 10, "disagree": 0}, "mean_difference": 0.574, "mean_absolute_difference_as_percent_of_the_mean_size": 23.2, "mean_absolute_difference_in_changes_between_members_as_percent_of_their_mean_size": 15.5}}}, {"quantity": "the change of work function, in eV", "methods_and_checks": ["Plane-wave PAW DFT in VASP 6.6.1, at 0 K with no vibrations. rev-vdW-DF2 relaxed the structures, and r²SCAN+rVV10, optB88-vdW and BEEF-vdW are single points on those. These calculations missed our marks against measured monolayers, as their changes of work function are off by 69 to 87%, mostly too negative, and their energies are unchecked. A second, harder search of 55 random layers found a packing over 0.1 eV lower for 3 of them, by up to 0.3 eV (16%). It moved their changes of work function, which depend strongly on the packing, by about 0.14 eV (12%) on average, and by up to 1.6 eV."], "members": [{"member": "R = butyl", "note": "A run with spin in rev-vdW-DF2, on the relaxations' k-points, kept 1.1 μB a cell, which the values leave out.", "rev-vdW-DF2": -2.23, "r²SCAN+rVV10": -2.23, "optB88-vdW": -2.22, "BEEF-vdW": -2.15}, {"member": "R = phenyl", "note": "A run with spin in rev-vdW-DF2, on the relaxations' k-points, kept 1.0 μB a cell, which the values leave out.", "rev-vdW-DF2": -2.05, "r²SCAN+rVV10": -2.07, "optB88-vdW": -2.04, "BEEF-vdW": -2.0}, {"member": "R = octyl", "note": "Another packing fell 0.05 eV a molecule lower in rev-vdW-DF2, as a new S–S bond formed, so this layer may not last. A run with spin in rev-vdW-DF2, on the relaxations' k-points, kept 1.1 μB a cell, which the values leave out.", "rev-vdW-DF2": -2.16, "r²SCAN+rVV10": -2.15, "optB88-vdW": -2.13, "BEEF-vdW": -2.07}, {"member": "R = dodecyl", "note": "Another packing fell 0.08 eV a molecule lower in rev-vdW-DF2, as a new S–S bond formed, so this layer may not last. A run with spin in rev-vdW-DF2, on the relaxations' k-points, kept 1.1 μB a cell, which the values leave out.", "rev-vdW-DF2": -2.15, "r²SCAN+rVV10": -2.14, "optB88-vdW": -2.13, "BEEF-vdW": -2.07}, {"member": "R = octadecyl", "note": "A run with spin in rev-vdW-DF2, on the relaxations' k-points, kept 1.1 μB a cell, which the values leave out.", "rev-vdW-DF2": -2.07, "r²SCAN+rVV10": -2.06, "optB88-vdW": -2.07, "BEEF-vdW": -2.0}], "agreement": {"margin": 0.3, "all methods": {"on_each_member's_sign": {"agree": 5, "disagree": 0}, "on_each_pair's_order": {"agree": 0, "disagree": 0, "too_close_to_tell": 10}}, "r²SCAN+rVV10 against rev-vdW-DF2": {"on_each_member's_sign": {"agree": 5, "disagree": 0}, "on_each_pair's_order": {"agree": 0, "disagree": 0, "too_close_to_tell": 10}, "mean_difference": 0.002, "mean_absolute_difference_as_percent_of_the_mean_size": 0.5, "mean_absolute_difference_in_changes_between_members_as_percent_of_their_mean_size": null}, "optB88-vdW against rev-vdW-DF2": {"on_each_member's_sign": {"agree": 5, "disagree": 0}, "on_each_pair's_order": {"agree": 0, "disagree": 0, "too_close_to_tell": 10}, "mean_difference": 0.014, "mean_absolute_difference_as_percent_of_the_mean_size": 0.7, "mean_absolute_difference_in_changes_between_members_as_percent_of_their_mean_size": null}, "BEEF-vdW against rev-vdW-DF2": {"on_each_member's_sign": {"agree": 5, "disagree": 0}, "on_each_pair's_order": {"agree": 0, "disagree": 0, "too_close_to_tell": 10}, "mean_difference": 0.074, "mean_absolute_difference_as_percent_of_the_mean_size": 3.5, "mean_absolute_difference_in_changes_between_members_as_percent_of_their_mean_size": null}}}]}